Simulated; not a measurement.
{"film": "amorphous In–Zn oxide (In:Zn = 1:1)", "defect": "one added O", "series": "Added O atoms in amorphous In–Zn oxide (In:Zn = 1:1), from site to site", "method": "Plane-wave PAW DFT in our DFT code, at the one k-point (¼, ¼, ¼) and at the film's own fixed lattice. r²SCAN found the structures, with the middle of a smooth cutoff at 330 eV in the searches and then at 540 eV. HSE06, DD-PBE0 and HISS are single points at those structures, at 510 eV. DD-PBE0 has 1/ε∞ = 0.248 of exact exchange, by the film's calculated ε∞, and HISS is a double range-separated hybrid. An even number of electrons was relaxed without spin, and then tested for a lower magnetic state in r²SCAN, but in the hybrids only at a peroxide's saddles with a narrow gap. \"HSE06, relaxed\" is no single point, but has each structure converged again in HSE06. At each charge DFT relaxed starting structures about the site. Where a first round of those gave a form of the wanted sort, with an even number of electrons, a learned potential proposed more. The lowest form of that sort was taken, which needn't be the lowest in the cell. Where hops were searched, it then settled, step by step, into any lower minimum that it reaches with its charge kept, either over less than 0.2 eV or, if that minimum is no hop away, by a way no higher than its lowest hop. The film wasn't annealed about it. At −2 the added O is an oxide ion like the rest, and is taken to be the one that is left over when all O are matched to the perfect film's sites by the least movement. At 0 two O are bonded, as a peroxide. The first starts lay within about 3.5 Å of the chosen O, and were followed wherever they relaxed to. The charge −1, which has one hole within 4.2 Å of the added O, was searched from their forms. A single hole counts as trapped if two atoms have at least 0.45 of its spin in r²SCAN, by Hirshfeld's moments. r²SCAN tends to spread a hole, and to distort the film too little about it. It may find none where a hybrid would, and the hybrids' single points may bind one too weakly. That, or a missed form, would make the correlation energy U too low. So a hole was also relaxed in HSE06 directly, with the metals pushed back from one O near the defect, and the spin set there. It began from r²SCAN's lowest minimum, or from the form with no hole, and r²SCAN's starts may include its result. In \"HSE06, relaxed\", levels and comparisons between sites take the lower of the two forms, unless that hole went over 4.2 Å away. Where it's over 0.1 eV the lower, those comparisons leave out the other methods' values that involve this charge, as a film's means always do. They leave out those values in every method where HSE06's hole didn't stay at the defect, and r²SCAN's lies over 0.2 eV above one that spread or went elsewhere. A hop moves the defect by over 1.5 Å, or changes which anions are bonded to each other. It keeps its charge all the way, and in r²SCAN has a barrier back of at least 0.15 eV. Ways on which the charge leaves for a band weren't aimed at, and don't count. An oxide ion often moves by pushing on the next, so any O within 3 Å of it may make that move. But where the spare's own place moves no more than 1.5 Å, it's called a rearrangement, and isn't ranked among the ion's hops. A peroxide's paths were searched without spin, so a lower one on which its two holes part would be missed. A hop's barrier is r²SCAN's highest saddle over the start, with no zero-point energy or correction for images. Where it has several, those within 0.1 eV of that one were tested too, and some lower ones, as where its prefactor is large. So was every saddle at which a peroxide's bond is over 1.6 Å long, or shared with a third O, as the hybrids raise those. Its rate adds the waiting time over any of them that lengthens the wait by a quarter or more in some method. An untested one may still be the slowest. A rate is along that one way, and counts no time in any minimum but the start. A hop's end may fall further. A single hop may be undone, so these aren't the activation energies of diffusion. Climbing-image nudged elastic bands (NEBs) ran towards the likeliest neighbouring minima. A saddle was sought at each hump, and any that converged was relaxed down both sides, until saddles, or NEBs with no hump, joined the two ends, or a few rounds had run. The lowest hops found are given, with each sort of end in turn. Rates are from harmonic transition-state theory with quantum modes and no thermal expansion, times Skodje and Truhlar's tunnelling factor for a parabolic barrier. A prefactor is one saddle's rate divided by exp(−barrier/kT), so it includes the zero-point energy, which the barrier leaves out. Every method's rate has r²SCAN's prefactor, in which any other mode within 15 cm⁻¹ of zero counts as 15. The modes are the whole cell's, at the lower cutoff. Structures and charges are r²SCAN's. A way that was still unjoined after a few rounds of NEBs was dropped, unless those put it under every joined hop, in which case more were run. In, Ga and Zn count as bonded to O, F or N within 2.65, 2.35 and 2.5 Å, and to Cl within 0.35 more. Two anions are bonded within 2.1 Å, or 2.3 with Cl. A metal's count of O leaves out an added O₂. Its bond to O is broken or made if it passes that length by 0.15 Å on both sides.", "film's_making": "The film is modelled by 7 cubic, periodic and stoichiometric cells of 162 atoms, with no surface and no hydrogen of their own. A learned potential cooled each from a melt, at 10 K/ps from 1,900 to 700 K, at no pressure. 5 more of this film's cells were dropped for beginning to crystallise. r²SCAN relaxed the cells to zero pressure, though a cube keeps a shear stress of about 1 GPa, and aged them: it put a vacancy (neutral, and +2) or a proton at each O, or a hydride beside each metal atom, relaxed, undid that and relaxed again, and kept any form that was over 0.04 eV lower with no O–O or metal–metal bond. A wider search can still find lower ones. A sputtered or ALD film isn't made so, and its structure may differ.", "known_errors": "At 14 sites of seven such defects in two compositions, r²SCAN's search was repeated with about twice the starts and paths. Two, of F and Cl in an O's place, found lower starts and hadn't ended. Of the others' 14 lowest barriers, eight stayed within 0.05 eV, and six fell, by 3 to 23%, so a lower hop is often missed. Converged again in cells four times as large, in r²SCAN at the lower cutoff, 13 barriers moved by 0.06 eV (root mean square; 4% of their mean), and one of them by about 20%. Another, which moves 26 atoms, didn't converge there. At the same structures, 94 r²SCAN barriers, none of them O₂'s, differed in VASP by 0.05 eV (root mean square; 4% of their mean), and the oxide ion's by 9%. Against the RPA at the same structures, 131 barriers of F, Cl, N₂ and the oxide ion differed by 8% in r²SCAN, 4% in HSE06, 5% in DD-PBE0 and 14% in HISS (root mean squares, over their mean of 1.3 eV). But 31 of a peroxide were on average 5% under the RPA's in r²SCAN, and 28% over it in HSE06, 33% in DD-PBE0 and 55% in HISS. These defects' prefactors weren't tested, and nor was the harmonic approximation.", "lab_check": "We know of no measured barrier or rate that is surely this defect's, so these values are unchecked.", "cell": {"atoms": "In36 Zn36 O90", "side_Å": 12.76, "film's_density_g/cm³": 6.32}, "site": "cell 4, site 126, an O that was chosen at random, apart from its cell's others", "charges": [{"charge": "−2", "start": {"it_is": "an oxide ion", "its_anions": [{"atom": "O", "its_metals_(and_how_many_O_each_has)": "Zn at 1.95 Å (4 O), Zn at 2.01 Å (6 O), Zn at 2.05 Å (5 O), In at 2.11 Å (6 O)", "Bader_charge_e": -1.28}]}, "other_charges'_lowest_forms,_with_electrons_at_the_conduction_edge": {"0": {"away_Å": 5.6, "over_this_start,_with_that_move_but_no_barrier_eV": {"r²SCAN": 0.68, "HSE06": 0.91, "DD-PBE0": 1.5, "HISS": 1.65, "HSE06, relaxed": 0.96}}, "−1": {"away_Å": 0.1, "over_this_start,_with_that_move_but_no_barrier_eV": {"r²SCAN": 0.41, "HSE06": 0.82, "DD-PBE0": 1.12, "HISS": 1.35, "HSE06, relaxed": 0.81}}}, "search": "22 relaxations at neighbouring places, 16 NEBs and 18 saddles, some of which may be the same", "hops": [{"hop": "the spare oxide ion moves on", "the_spare's_place_moves,_whichever_O_takes_it,_by_Å": 4.7, "saddles_on_the_way": 3, "film's_change": {"furthest_move": "O by 2.13 Å", "move_over_0.5_Å": "4 O and 3 Zn", "bonds_broken": "1 In–O and 7 Zn–O", "bonds_made": "2 In–O and 3 Zn–O"}, "saddle": {"its_unstable_mode_moves_most": "O", "moving_O's_metals": "In at 2.05 Å (5 O), In at 2.05 Å (5 O), Zn at 2.08 Å (5 O)", "atoms_within_3.5_Å_of_the_moving_O_xyz": "O 0.00 0.00 0.00; In -2.00 0.08 -0.46; In 1.55 -0.66 1.17; Zn 0.31 2.05 -0.14; Zn 0.39 -1.07 -2.45; O -1.46 1.95 -1.39; O -1.54 -1.01 -2.21; O 2.87 0.32 -0.10; O -0.48 2.58 1.53; O 0.84 -2.62 1.47; In -0.36 1.18 3.00; O 1.28 2.39 -1.82; Zn 2.55 0.87 -1.95; O 1.72 0.66 2.79; O -2.96 -1.56 0.78", "imaginary_wavenumber_cm⁻¹": 97}, "end": {"it_is": "an oxide ion", "its_anions": [{"atom": "O", "its_metals_(and_how_many_O_each_has)": "Zn at 1.97 Å (4 O), Zn at 2.02 Å (5 O), In at 2.09 Å (6 O), In at 2.26 Å (6 O)", "Bader_charge_e": -1.3}]}, "end_over_the_start_eV": {"r²SCAN": -0.62, "HSE06": -0.61, "DD-PBE0": -0.61, "HISS": -0.77, "HSE06, relaxed": -0.6}, "barrier_eV": {"r²SCAN": 0.61, "HSE06": 0.62, "DD-PBE0": 0.61, "HISS": 0.54, "HSE06, relaxed": 0.62}, "barrier's_range_across_methods": {"eV": 0.07, "percent_of_their_mean": 12}, "zero-point_change_eV": 0.05, "other_saddles_that_slow_it": [{"over_r²SCAN's_highest_eV": {"r²SCAN": -0.04, "HSE06": -0.02, "DD-PBE0": -0.02, "HISS": -0.04}, "imaginary_wavenumber_cm⁻¹": 120, "zero-point_change_eV": 0.05, "prefactor_THz": {"100 °C": 0.22, "250 °C": 0.28, "400 °C": 0.32}}], "rates": {"100 °C": {"prefactor_THz": 0.17, "log10_of_the_rate_per_second": {"r²SCAN": 2.8, "HSE06": 2.8, "DD-PBE0": 2.8, "HISS": 3.8, "HSE06, relaxed": 2.7}, "range_in_decades": 1.1}, "250 °C": {"prefactor_THz": 0.21, "log10_of_the_rate_per_second": {"r²SCAN": 5.3, "HSE06": 5.2, "DD-PBE0": 5.2, "HISS": 6.0, "HSE06, relaxed": 5.2}, "range_in_decades": 0.8}, "400 °C": {"prefactor_THz": 0.24, "log10_of_the_rate_per_second": {"r²SCAN": 6.6, "HSE06": 6.6, "DD-PBE0": 6.6, "HISS": 7.2, "HSE06, relaxed": 6.6}, "range_in_decades": 0.6}}, "notes": ["Its rates count the other saddle given too, while the barrier and the prefactor beside them are those of r²SCAN's highest alone. A height over it is from single points at both saddles, as the search left them, with spin tested only at a narrow gap. Relaxed HSE06 takes HSE06's."]}, {"hop": "the spare oxide ion moves on", "the_spare's_place_moves,_whichever_O_takes_it,_by_Å": 3.74, "saddles_on_the_way": 4, "film's_change": {"furthest_move": "O by 1.73 Å", "move_over_0.5_Å": "4 O, 1 In and 2 Zn", "bonds_broken": "4 In–O and 4 Zn–O", "bonds_made": "4 In–O and 4 Zn–O"}, "saddle": {"its_unstable_mode_moves_most": "O", "moving_O's_metals": "Zn at 1.87 Å (4 O), In at 2.03 Å (5 O), In at 2.12 Å (5 O)", "atoms_within_3.5_Å_of_the_moving_O_xyz": "O 0.00 0.00 0.00; Zn 0.75 -1.44 -0.91; In 1.28 0.91 1.28; In -1.73 0.17 -1.21; O -2.45 0.84 0.60; O -0.82 -1.48 -2.19; O -0.44 1.35 2.49; In -1.84 -0.53 2.21; O 2.24 1.91 -0.68; O 1.92 -0.88 -2.31; O 2.39 -0.62 2.09; O -0.42 -2.19 2.43; O 1.22 -3.09 -0.18; Zn 0.89 3.28 -0.52", "imaginary_wavenumber_cm⁻¹": 75}, "end": {"it_is": "an oxide ion", "its_anions": [{"atom": "O", "its_metals_(and_how_many_O_each_has)": "Zn at 2.03 Å (5 O), In at 2.03 Å (5 O), Zn at 2.04 Å (5 O), Zn at 2.06 Å (5 O)", "Bader_charge_e": -1.27}]}, "end_over_the_start_eV": {"r²SCAN": 0.38, "HSE06": 0.31, "DD-PBE0": 0.32, "HISS": 0.24, "HSE06, relaxed": 0.3}, "barrier_eV": {"r²SCAN": 0.86, "HSE06": 0.79, "DD-PBE0": 0.79, "HISS": 0.72, "HSE06, relaxed": 0.78}, "barrier's_range_across_methods": {"eV": 0.14, "percent_of_their_mean": 18}, "zero-point_change_eV": 0.04, "other_saddles_that_slow_it": [{"over_r²SCAN's_highest_eV": {"r²SCAN": -0.05, "HSE06": -0.05, "DD-PBE0": -0.05, "HISS": -0.02}, "imaginary_wavenumber_cm⁻¹": 71, "zero-point_change_eV": 0.02, "prefactor_THz": {"100 °C": 1.7, "250 °C": 1.9, "400 °C": 2.1}}], "rates": {"100 °C": {"prefactor_THz": 0.56, "log10_of_the_rate_per_second": {"HSE06": 1.1, "DD-PBE0": 1.0, "HISS": 2.0, "HSE06, relaxed": 1.2}, "range_in_decades": 0.9}, "250 °C": {"prefactor_THz": 0.69, "log10_of_the_rate_per_second": {"HSE06": 4.2, "DD-PBE0": 4.2, "HISS": 4.8, "HSE06, relaxed": 4.3}, "range_in_decades": 0.7}, "400 °C": {"prefactor_THz": 0.75, "log10_of_the_rate_per_second": {"HSE06": 5.9, "DD-PBE0": 5.9, "HISS": 6.4, "HSE06, relaxed": 6.0}, "range_in_decades": 0.5}}, "notes": ["At the saddle, in r²SCAN, the highest filled level lies over the conduction edge or within 0.3 eV of it, so in a larger cell the band may take its electrons.", "At the end, in r²SCAN, the highest filled level lies over the conduction edge or within 0.3 eV of it, so in a larger cell the band may take its electrons.", "Its rates count the other saddle given too, while the barrier and the prefactor beside them are those of r²SCAN's highest alone. A height over it is from single points at both saddles, as the search left them, with spin tested only at a narrow gap. Relaxed HSE06 takes HSE06's."]}], "barriers_of_the_other_hops_that_were_found,_in_r²SCAN_at_the_lower_cutoff_eV": [1.41, 1.42, 1.67, 2.17, 2.18], "notes": ["r²SCAN's search also met a minimum 0.62 eV under the start, with the defect 4.7 Å away and 7 of the atoms moved by over 0.5 Å.", "In r²SCAN, another charge's lowest form lies under the top of every hop that was found, so it may sooner change its charge. Doing so in place may take more."]}, {"charge": "0", "start": {"it_is": "a peroxide ion", "bonds": ["O–O at 1.500 Å"], "its_anions": [{"atom": "O", "its_metals_(and_how_many_O_each_has)": "Zn at 1.97 Å (6 O), In at 2.33 Å (6 O), In at 2.40 Å (6 O)", "Bader_charge_e": -0.72}, {"atom": "O", "its_metals_(and_how_many_O_each_has)": "In at 2.17 Å (6 O), Zn at 2.35 Å (6 O), In at 2.38 Å (6 O)", "Bader_charge_e": -0.72}]}, "other_charges'_lowest_forms,_with_electrons_at_the_conduction_edge": {"−1": {"away_Å": 5.5, "over_this_start,_with_that_move_but_no_barrier_eV": {"r²SCAN": -0.28, "HSE06": -0.09, "DD-PBE0": -0.38, "HISS": -0.3, "HSE06, relaxed": -0.15}}, "−2": {"away_Å": 5.6, "over_this_start,_with_that_move_but_no_barrier_eV": {"r²SCAN": -0.68, "HSE06": -0.91, "DD-PBE0": -1.5, "HISS": -1.65, "HSE06, relaxed": -0.96}}}, "search": "36 relaxations at neighbouring places, 21 NEBs and 27 saddles, some of which may be the same", "hops": [{"hop": "the O–O bond passes to another pair of O", "saddles_on_the_way": 3, "film's_change": {"furthest_move": "O by 2.17 Å", "move_over_0.5_Å": "5 O, 1 In and 1 Zn", "bonds_broken": "3 In–O and 1 Zn–O", "bonds_made": "1 In–O and 2 Zn–O"}, "saddle": {"its_unstable_mode_moves_most": "O", "bonds": ["O–O at 1.953 Å", "O–O at 2.028 Å"], "its_anions": [{"atom": "O", "its_metals_(and_how_many_O_each_has)": "Zn at 2.00 Å (5 O), In at 2.15 Å (5 O), Zn at 2.46 Å (5 O)", "Bader_charge_e": -0.73}, {"atom": "O", "its_metals_(and_how_many_O_each_has)": "Zn at 1.88 Å (4 O), Zn at 2.04 Å (5 O), In at 2.16 Å (5 O)", "Bader_charge_e": -1.0}, {"atom": "O", "its_metals_(and_how_many_O_each_has)": "Zn at 1.99 Å (5 O), In at 2.19 Å (6 O), In at 2.28 Å (6 O), In at 2.37 Å (6 O)", "Bader_charge_e": -1.06}], "moving_O's_metals": "Zn at 2.00 Å (5 O), In at 2.15 Å (5 O), Zn at 2.46 Å (5 O)", "atoms_within_3.5_Å_of_the_moving_O_xyz": "O 0.00 0.00 0.00; O 1.48 -0.91 0.89; Zn -0.88 1.74 0.46; O -1.58 0.68 -1.07; In 1.83 -0.19 -1.11; Zn -0.15 -2.07 1.32; O -0.46 -1.57 -2.18; Zn 1.80 0.52 2.07; In -2.22 -1.42 -1.03; O -2.00 -1.66 1.21; O 1.20 2.36 1.59; O -1.60 1.52 2.23; In -0.88 0.36 -3.22; O 1.35 0.48 -3.06; O 2.75 1.75 -0.97; O -0.59 3.29 -0.69", "imaginary_wavenumber_cm⁻¹": 243}, "end": {"it_is": "a peroxide ion", "bonds": ["O–O at 1.532 Å"], "its_anions": [{"atom": "O", "its_metals_(and_how_many_O_each_has)": "Zn at 2.05 Å (4 O), In at 2.10 Å (5 O)", "Bader_charge_e": -0.7}, {"atom": "O", "its_metals_(and_how_many_O_each_has)": "Zn at 1.90 Å (4 O), Zn at 2.05 Å (4 O), In at 2.34 Å (5 O)", "Bader_charge_e": -0.75}]}, "end_over_the_start_eV": {"r²SCAN": 0.84, "HSE06": 0.82, "DD-PBE0": 0.83, "HISS": 0.82, "HSE06, relaxed": 0.81}, "barrier_eV": {"r²SCAN": 1.2, "HSE06": 1.64, "DD-PBE0": 1.66, "HISS": 2.01, "HSE06, relaxed": 1.62}, "barrier's_range_across_methods": {"eV": 0.81, "percent_of_their_mean": 50}, "zero-point_change_eV": -0.05, "rates": {"100 °C": {"prefactor_THz": 49.0, "log10_of_the_rate_per_second": {"r²SCAN": -2.5, "HSE06": -8.5, "DD-PBE0": -8.7, "HISS": -13.5, "HSE06, relaxed": -8.2}, "range_in_decades": 11.0}, "250 °C": {"prefactor_THz": 39.0, "log10_of_the_rate_per_second": {"r²SCAN": 2.0, "HSE06": -2.2, "DD-PBE0": -2.4, "HISS": -5.8, "HSE06, relaxed": -2.0}, "range_in_decades": 7.8}, "400 °C": {"prefactor_THz": 36.0, "log10_of_the_rate_per_second": {"r²SCAN": 4.6, "HSE06": 1.3, "DD-PBE0": 1.2, "HISS": -1.5, "HSE06, relaxed": 1.4}, "range_in_decades": 6.1}}}], "barriers_of_the_other_hops_that_were_found,_in_r²SCAN_at_the_lower_cutoff_eV": [1.62, 1.63, 1.87, 2.19], "notes": ["r²SCAN's search found a way at about 1.12 eV on which its charge or spin doesn't stay in place, and which isn't counted.", "In r²SCAN, HSE06, DD-PBE0, HISS and relaxed HSE06, another charge's lowest form lies under the top of every hop that was found, so it may sooner change its charge in a film that has free electrons. Doing so in place may take more."]}], "note_on_the_runs": "A run of rough relaxations has up to four, with the time of all and the steps of the longest.", "run_times": ["rough r²SCAN relaxations of a search, in our DFT code, 15 runs (163 atoms): 228 to 1,614 s each on 4 vCPUs (AMD EPYC, AMD EPYC 9755, Intel Xeon).", "rough r²SCAN bands, with their saddles and descents, in our DFT code, 37 runs (163 atoms): 215 to 5,461 s each on 4 vCPUs (AMD EPYC, AMD EPYC 9755, Intel Xeon).", "r²SCAN saddle search and single point, in our DFT code, 3 runs (163 atoms): 241 to 430 s each on 8 vCPUs (AMD EPYC, AMD EPYC 9755).", "single points in HSE06, DD-PBE0, HISS, with the search for lower states, in our DFT code, 6 runs (163 atoms): 36 to 50 s each on one H100.", "HSE06 saddle search and single point, in our DFT code, 3 runs (163 atoms): 27 to 39 s each on one H100.", "r²SCAN relaxation and single point, in our DFT code, 3 runs (163 atoms): 194 to 201 s each on 8 vCPUs (AMD EPYC 9755).", "HSE06 relaxation and single point, in our DFT code, 3 runs (163 atoms): 21 to 39 s each on one H100.", "the whole cell's rough r²SCAN force constants, by finite differences, in our DFT code, 9 runs (163 atoms): 174 to 227 s each on one H100.", "single points in r²SCAN, HSE06, DD-PBE0, HISS, with the search for lower states, in our DFT code, 6 runs (163 atoms): 37 to 66 s each on one H100."]}